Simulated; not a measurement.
{"formula": "NaCeP2S6", "space_group": "P-1", "property": "magnetic ground state among collinear orders", "method": {"name": "r²SCAN", "program": "dft", "known_error": "On compounds of Ce, Yb and the actinides in our tests, it told rightly whether a magnet has a net moment or is an antiferromagnet in 29 of 41, and gave moments to 30 of 43 that have no magnetic order. Its competing phases and elements may have used any of our builds. Put on one zero, their energies agreed within 0.13 meV per atom in nine of ten, but about one magnetic run in fifty ended in another state."}, "notes": ["The moments are spins alone, and a site's is that within a sphere whose radius is about 0.4 of its atom's shortest bond.", "r²SCAN leaves the 4f electron of trivalent Ce at the Fermi level, which can make an insulator a metal. A partly filled 4f shell has several states in r²SCAN, and a calculation can end in one that is up to 0.1 eV per atom above the lowest.", "The moment on Ce is the spin alone, without the orbital moment, which opposes the spin and is usually larger."], "caution": "Some of these results are doubtful; see the notes after them.", "structure": {"cell": {"a": 7.051, "b": 7.322, "c": 9.31, "alpha": 87.42, "beta": 87.11, "gamma": 87.46}, "sites": [["Na", "2i", 0.0231, 0.0974, 0.2204], ["Ce", "2i", 0.4848, 0.6159, 0.25], ["P", "2i", 0.1423, 0.5399, 0.5324], ["P", "2i", 0.4362, 0.8935, 0.9373], ["S", "2i", 0.1272, 0.5369, 0.75], ["S", "2i", 0.1909, 0.7856, 0.4362], ["S", "2i", 0.2086, 0.8063, 0.0587], ["S", "2i", 0.3269, 0.3379, 0.4604], ["S", "2i", 0.3557, 0.3099, 0.0628], ["S", "2i", 0.3764, 0.0093, 0.7442]], "relaxed_in": "r²SCAN", "starting_structure": "a guess, made by putting other elements into another crystal's structure, and relaxing or resizing it with learned potentials"}, "values": {"magnetic_order": "ferromagnetic", "kind_of_order_is_decided_in_this_method": false, "net_moment_μB_per_formula_unit": 1.0, "magnetisation_T": 0.049, "site_moments_μB": {"Ce": 0.99}, "list_of_orders": [{"order": "spins opposed in none of the Ce–Ce pairs at 4.89 Å, all at 5.02 Å, none at 7.05 Å and none at 7.14 Å", "energy_meV_per_magnetic_atom": 0.0}, {"order": "spins opposed in none of the Ce–Ce pairs at 4.89 Å, all at 5.02 Å, none at 7.05 Å and all at 7.14 Å", "energy_meV_per_magnetic_atom": 0.0}, {"order": "spins opposed in none of the Ce–Ce pairs at 4.89 Å, all at 5.02 Å, all at 7.05 Å and all at 7.14 Å", "energy_meV_per_magnetic_atom": 0.0}, {"order": "spins opposed in none of the Ce–Ce pairs at 4.89 Å, all at 5.02 Å, all at 7.05 Å and none at 7.14 Å", "energy_meV_per_magnetic_atom": 0.0}, {"order": "parallel spins", "energy_meV_per_magnetic_atom": 0}, {"order": "spins opposed in all of the Ce–Ce pairs at 4.89 Å, all at 5.02 Å, none at 7.05 Å and all at 7.14 Å", "energy_meV_per_magnetic_atom": 0.1}]}, "ground_state": {"method": "r²SCAN", "program": "dft", "energy_above_hull_meV_per_atom": 0}, "notes_on_the_results": {"notes": ["By their coarse meshes of k-points, the list's energies can be several meV off.", "The lowest orders that were compared lie within 1 meV per magnetic atom of each other, so in this method the crystal would order only below about 10 K, if at all, unless other pairs of spins couple more strongly.", "The magnetic order is undecided, since the lowest states are too close to rank with confidence. One of them has opposed spins and no net moment, and the values are for another.", "This is the lowest state found from 17 collinear starts. The list's distances and energies, per Ce, are from rougher runs with fewer k-points, on the structure relaxed from parallel spins. The gap depends on the order: in r²SCAN and on the same k-points, another state, with opposed spins and no net moment, has a gap that is 0.06 eV wider. The list leaves out further states, from 0.0 up.", "Beside the open 4f shell of trivalent Ce, the gap in r²SCAN usually opens at the 4f levels, and one of this size was typically a third of HSE06's in our tests."]}}